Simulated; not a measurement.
{"reaction": "Rh(EtCp) + H2S → RhH(EtCp)(SH)", "what": "Oxidative addition in the gas: the metal inserts into the S–H bond of H2S.", "abbreviations": {"EtCp": "ethylcyclopentadienyl, C7H9"}, "about": "One reaction of two uncharged molecules in the gas. The first is a precursor for atomic layer or chemical vapour deposition, a fragment of one or the product of its earlier exchanges, and the other a co-reactant, etchant, by-product or radical that it may meet. Such reactions run where doses overlap, and are only analogues of those on a surface. The reaction was listed by rule, so the same pair may react faster in another way, and its molecules may never have been made. Each is taken as a monomer, though some, such as BH3 and many of Al's, dimerise. Formulas show which atoms are joined, and no multiple bonds.", "method": {"program": "PySCF 2.15.1, in Gaussian basis sets with density fitting. Elements beyond Kr have scalar-relativistic core potentials, and lighter ones no relativity.", "search": "The learned potential OrbMol-v2 searched each molecule's shapes, conformers and spins. It sought the path from random guesses with the bonds half made, and by drawing the free molecules together, and followed each saddle down on both sides. Isomers of one complex are taken to interconvert freely.", "structures": "The lowest few forms of each molecule and the lowest path's saddles were relaxed in ωB97X-D3(BJ), in def2-TZVP with def2-SVP on C and H. So were that path's intermediates, and the reactants' complex and the deepest one where the potential binds them by over 34 kJ/mol, in one whole spin. That functional also gave the harmonic vibrations (by finite differences), the dipoles, the Mayer bond orders and the Hirshfeld charges, whose free atoms are spherical, spin-restricted Hartree–Fock ones.", "energies": "Single points on those structures in def2-TZVPD, with no counterpoise correction. ωB97M-V is the main method, and each molecule has the spin that is lowest in it. Open shells are unrestricted, and so is a singlet saddle, pair's complex or molecule with a partly filled d shell, where ωB97X-D3(BJ) finds that lower. Those states were tested for stability only in that functional, from which the others start. The d⁰ molecules of Cr, Ru and Os were tested too, unless a doubt says otherwise, but are taken as open shells only where all four functionals prefer that by 8 kJ/mol or more, since exact exchange favours it. Other singlet molecules are restricted and untested. r²SCAN has no exact exchange, and usually puts barriers too low. Spin–orbit coupling is left out, but for the levels of free O, OH and halogen atoms, which are from separate first-order PBE0 runs in our DFT code.", "CCSD(T)": "On restricted Hartree–Fock orbitals with a frozen core, in def2-TZVPP, plus MP2's change on going to def2-QZVPP. It isn't extrapolated to a complete basis. Transition metals' outer s and p shells, and the d shells of Ga to Br and In to I, are correlated in these valence bases with no counterpoise correction, which overbinds their saddles and complexes (by up to 26 kJ/mol, or 39%, in a few tests in MP2).", "thermal_terms": "Ideal gases at 1 bar, of rigid rotors with unscaled harmonic vibrations, each in one conformer. The entropy of modes under about 100 cm⁻¹ is damped by Grimme's formula. All the methods share these terms.", "rates": "Transition-state theory from the free reactants over each saddle, with Eckart's tunnelling. That is in series with their meeting, as hard spheres 5 Å across, and with the products' parting, by detailed balance with such a meeting (or for a single product, with its falling apart at kT/h). They're forward rates, in the limit of high pressure, with any complex in a steady state. An error of 10 kJ/mol changes one eightfold at 300 °C. The shared entropies' error can be tenfold too, and isn't in the spread."}, "known_errors": ["Against measurements on small molecules, ωB97M-V missed three of our five marks. Its reaction enthalpies are off by 7 kJ/mol on average (8%) in 27 cases with no transition metal, which passed, and by 20 (24%) in 14 with one, which missed. Its 16 rates of abstraction are off threefold on average, which passed. Its 12 other rates are off twentyfold, and their changes between like cases by 106%, which missed. The worst are its only two of transition metals: Ti(NMe2)4 with NH3 is ten million times too slow, for no known reason, and Fe(CO)4 with H2, which changes spin, 20,000 times too fast. Its 20 activation energies are off by 7 kJ/mol (42%), which missed. In that order CCSD(T), which lacks that Ti case, is off by 6%, 16%, elevenfold, eightfold and 21%. Four more cases have no calculated rate. Nearly all the rates are of silanes and germanes, and none is of Mo, W, Ru, Rh or Ir, nor of an exchange between centres, a silylation, an addition to an oxo or a transfer of O.", "In 47 random cases with a rate, most of them small, a separate search from other random starts gave one over ten times higher in 1 (2%), by 300,000 times, and over ten times lower in 2.", "DFT refines only the potential's lowest saddle for a stage, unless that fails. "], "molecules": {"Rh(EtCp)": {"spin": "triplet", "other_spins_over_it_kJ_mol": {"singlet, as one determinant that mixes spins (⟨S²⟩ is 1.00 in ωB97M-V), so the pure spin's gap can be twice this": {"ωB97M-V": 26.9, "PW6B95-D3(BJ)": 24.5, "PBE0-D3(BJ)": 25.5, "r²SCAN-D4": 23.7}}, "charges_e": ["Rh +0.23"], "dipole_D": 1.5, "symmetry_number": 1}, "H2S": {"spin": "singlet", "reacting_bonds": ["S–H 1.34 Å, order 0.99"], "charges_e": ["S -0.13"], "dipole_D": 1.16, "symmetry_number": 2}, "RhH(EtCp)(SH)": {"spin": "singlet", "reacting_bonds": ["Rh–S 2.21 Å, order 1.10", "Rh–H 1.56 Å, order 0.89"], "charges_e": ["Rh +0.25"], "dipole_D": 4.21, "symmetry_number": 1}}, "the_parted_bond_in_the_product": "S–H 2.59 Å, order 0.06", "reaction_enthalpy_at_298_K_kJ_mol": {"ωB97M-V": -188.3, "PW6B95-D3(BJ)": -200.4, "PBE0-D3(BJ)": -212.1, "r²SCAN-D4": -256.5, "CCSD(T)": -233.3, "range": "68.2 kJ/mol, 31% of their mean size", "signs": "agree"}, "of_which_zero_point_kJ_mol": 11.3, "reaction_entropy_at_298_K_J_mol_K": -171.6, "ωB97M-V_reaction_free_energy_at_1_bar_kJ_mol": {"100 °C": -124.0, "200 °C": -106.5, "300 °C": -89.0, "400 °C": -71.8}, "paths": [{"whole_spin": "singlet", "tries": 88, "path": "The lowest found. A lower one may exist.", "stages": [{"no_barrier": "On the potential the free reactants can fall together into the product with no barrier. ωB97X-D3(BJ) single points at 23 places on that approach, from +47 to -209 kJ/mol over those molecules in their lowest spins, show none over 4 kJ/mol, though one between two of them wouldn't show, and that functional and basis tend to bind more than ωB97M-V does."}]}, {"whole_spin": "triplet", "tries": 264, "path": "The lowest found. A lower one may exist.", "stages": [{"saddle_between": "the reactants' complex and an intermediate with both the old and the new bonds, by descents on the potential, whose saddle is like this one", "imaginary_mode_cm-1": "381i", "enthalpy_over_the_free_reactants_at_298_K_kJ_mol": {"ωB97M-V": -83.8, "PW6B95-D3(BJ)": -90.0, "PBE0-D3(BJ)": -100.6, "r²SCAN-D4": -120.6, "range": "36.8 kJ/mol, 37% of their mean size", "signs": "agree"}, "of_which_zero_point_kJ_mol": 4.1, "entropy_at_298_K_J_mol_K": -149.0, "parting": ["S–H 1.39 Å, order 0.83"], "forming": ["Rh–S 2.38 Å, order 0.57", "Rh–H 2.07 Å, order 0.14"], "charge_on_the_first_reactants_atoms_e": -0.09, "spin_on_them": 1.9, "structure_Å": "Rh 0.00 0.00 0.00; C -1.88 -3.09 0.78; H -1.10 -3.51 1.42; H -2.67 -3.85 0.66; H -1.43 -2.89 -0.21; C -2.45 -1.80 1.37; H -3.26 -1.42 0.72; H -2.93 -2.02 2.34; C -1.44 -0.71 1.57; C -0.12 -0.85 2.12; H 0.34 -1.78 2.44; C 0.46 0.45 2.23; H 1.46 0.67 2.62; C -0.48 1.40 1.75; H -0.33 2.48 1.70; C -1.65 0.69 1.33; H -2.57 1.13 0.96; S 1.92 -0.12 -1.41; H 1.53 -1.23 -0.67; H 1.45 -0.63 -2.56"}, {"saddle_between": "an intermediate with both the old and the new bonds and the product, by descents on the potential, whose saddle is like this one", "imaginary_mode_cm-1": "515i", "enthalpy_over_the_free_reactants_at_298_K_kJ_mol": {"ωB97M-V": -77.4, "PW6B95-D3(BJ)": -90.0, "PBE0-D3(BJ)": -105.6, "r²SCAN-D4": -139.4, "range": "62.0 kJ/mol, 60% of their mean size", "signs": "agree"}, "of_which_zero_point_kJ_mol": 0.7, "entropy_at_298_K_J_mol_K": -153.0, "parting": ["S–H 1.70 Å, order 0.44"], "forming": ["Rh–S 2.29 Å, order 0.80", "Rh–H 1.62 Å, order 0.53"], "charge_on_the_first_reactants_atoms_e": 0.09, "spin_on_them": 1.71, "structure_Å": "Rh 0.00 0.00 0.00; C -3.53 -0.54 -0.81; H -3.52 -1.60 -0.50; H -4.50 -0.34 -1.28; H -2.74 -0.42 -1.57; C -3.28 0.39 0.37; H -3.33 1.44 0.04; H -4.09 0.27 1.12; C -1.96 0.18 1.07; C -1.37 -1.08 1.42; H -1.79 -2.06 1.21; C -0.17 -0.82 2.15; H 0.51 -1.57 2.55; C 0.00 0.59 2.25; H 0.82 1.11 2.74; C -1.10 1.20 1.58; H -1.28 2.27 1.48; S 1.60 0.55 -1.55; H 2.28 1.55 -0.97; H 0.17 1.28 -0.99"}], "lowest_complexes_found": [{"what": "the reactants' complex", "enthalpy_over_the_free_reactants_at_298_K_kJ_mol": {"ωB97M-V": -94.7, "PW6B95-D3(BJ)": -98.9, "PBE0-D3(BJ)": -110.6, "r²SCAN-D4": -128.8, "range": "34.1 kJ/mol, 32% of their mean size", "signs": "agree"}, "entropy_at_298_K_J_mol_K": -141.2, "parting": ["S–H 1.35 Å, order 0.94"], "forming": ["Rh–S 2.32 Å, order 0.63", "Rh–H 3.01 Å, order 0.00"], "charge_on_the_first_reactants_atoms_e": -0.13, "spin_on_them": 1.92}, {"what": "an intermediate with both the old and the new bonds", "enthalpy_over_the_free_reactants_at_298_K_kJ_mol": {"ωB97M-V": -82.2, "PW6B95-D3(BJ)": -90.4, "PBE0-D3(BJ)": -102.5, "r²SCAN-D4": -126.1, "range": "43.9 kJ/mol, 44% of their mean size", "signs": "agree"}, "entropy_at_298_K_J_mol_K": -147.2, "parting": ["S–H 1.44 Å, order 0.74"], "forming": ["Rh–S 2.38 Å, order 0.60", "Rh–H 1.85 Å, order 0.24"], "charge_on_the_first_reactants_atoms_e": -0.03, "spin_on_them": 1.87}]}], "rates": {"whole_spin": "singlet", "no_saddle": "The methods enter only by the reaction's free energy, so their agreement says nothing of the rate's error.", "°C": [100, 200, 300, 400], "log10_rate_constant_cm3_per_molecule_and_s": {"hard spheres": [-9.4, -9.3, -9.3, -9.3]}, "ωB97M-V_log10_chance_per_collision": [0.0, 0.0, 0.0, 0.0], "ωB97M-V_limited_at_300_°C_by": "the reactants' meeting, so this is only a ceiling, and the need to line up can make the real rate far lower"}, "doubts": ["A single product has to lose its energy in collisions, so at a reactor's low pressure the rate can be far lower, or the product may fall apart in another way.", "Some of these results are doubtful; see the notes after them."], "notes_on_the_results": {"doubts": ["The rate is the singlet path's, which the reactants in their lowest spins can reach only by a change of spin. That crossing wasn't calculated, and can make it far slower."]}, "run_times": ["search over shapes, conformers and spins, with the learned potential OrbMol-v2, 3 runs (3 to 20 atoms): 6 to 131 s each on 4 vCPUs (AMD EPYC, Intel Xeon).", "ωB97X-D3(BJ) relaxations and vibrations, and single points in four functionals, in PySCF, 2 runs (17 to 20 atoms): 2,285 to 2,721 s each on 16 vCPUs (AMD EPYC).", "ωB97X-D3(BJ) relaxations and vibrations, and single points in four functionals, in PySCF (3 atoms): 7 s on 4 vCPUs (Intel Xeon).", "search for a reaction's path, with the learned potential OrbMol-v2, 3 runs (20 atoms): 280 to 734 s each on 16 vCPUs (AMD EPYC, Intel Xeon).", "ωB97X-D3(BJ) single points along a path, and a saddle search from its top, in PySCF (20 atoms): 2,617 s on 8 vCPUs (Intel Xeon).", "ωB97X-D3(BJ) saddle search and vibrations, and single points in four functionals, in PySCF, 2 runs (20 atoms): 2,895 to 3,630 s each on 8 vCPUs (AMD EPYC).", "ωB97X-D3(BJ) relaxation of a complex, its vibrations, and single points in four functionals, in PySCF, 2 runs (20 atoms): 1,811 to 3,045 s each on 8 vCPUs (AMD EPYC).", "CCSD(T) in a triple-zeta basis, and MP2 in that and a quadruple-zeta one, in PySCF, 2 runs (17 to 20 atoms): 8,678 to 18,105 s each on 32 vCPUs (AMD EPYC).", "CCSD(T) in a triple-zeta basis, and MP2 in that and a quadruple-zeta one, in PySCF (3 atoms): 4 s on 4 vCPUs (AMD EPYC)."]}